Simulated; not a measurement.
{"series": "Single impacts of Ar at 15 eV on Mo(110), along the normal, aimed at point 1 of an evenly scattered sequence", "what_changes": "the surface's ending or coverage, and with it the atoms at the aim", "about": "These values are gathered from the members' own records, and the series may have further members that aren't given here. A pair of members is compared in the methods that have both. The methods disagree on it if two put it in opposite orders, each by more than any stated margin, and it's otherwise too close to tell if one is within that margin. Signs are counted likewise. A percentage is null where the mean size is within the margin. Agreement between methods doesn't show that they're right.", "quantities": [{"quantity": "the share of its energy that the projectile takes away, in %", "methods_and_checks": [{"for": ["Mo(110), with half a layer of O in threefold hollows (2×1)"], "about": "Each value is from one trajectory of a neutral atom into a slab at rest, by Born–Oppenheimer dynamics in VASP in the functional that is named. It hasn't been checked against measurements. The periodic cells are small, which can change what leaves and the damage. Such cells were tested against much larger ones with Ar, on a learned potential. Where either cell lost an atom off its top, both lost as many in about 70%. The counts of broken bonds differed by 28% of their mean. Bonds are judged by distance."}, {"for": ["bare Mo(110)"], "about": "Each value is from one trajectory of a neutral atom into a slab at rest, by Born–Oppenheimer dynamics in VASP in the functional that is named. In r²SCAN this method passed our check against measured scattering and trapping of noble gases on Pt and W, which doesn't test damage or sputtering. The periodic cells are small, which can change what leaves and the damage. Such cells were tested against much larger ones with Ar, on a learned potential. Where either cell lost an atom off its top, both lost as many in about 70%. The counts of broken bonds differed by 28% of their mean. Bonds are judged by distance."}], "members": [{"member": "Mo(110), with half a layer of O in threefold hollows (2×1)", "note": "In r²SCAN: The Ar is reflected, and keeps 5.19 eV (34.6% of its energy). Nothing else leaves within 301 fs. No bond is left broken or new.", "r²SCAN": 34.6}, {"member": "bare Mo(110)", "note": "In r²SCAN: The Ar is reflected, and keeps 6.43 eV (42.9% of its energy). Nothing else leaves within 316 fs. No bond is left broken or new.", "r²SCAN": 42.9}]}, {"quantity": "the projectile's greatest depth beneath the top layer of Mo atoms, in Å", "methods_and_checks": [{"for": ["Mo(110), with half a layer of O in threefold hollows (2×1)"], "about": "Each value is from one trajectory of a neutral atom into a slab at rest, by Born–Oppenheimer dynamics in VASP in the functional that is named. It hasn't been checked against measurements. That layer's height is the one above which the slab at rest has about one such atom per 30 Å²."}, {"for": ["bare Mo(110)"], "about": "Each value is from one trajectory of a neutral atom into a slab at rest, by Born–Oppenheimer dynamics in VASP in the functional that is named. In r²SCAN this method passed our check against measured scattering and trapping of noble gases on Pt and W, which doesn't test damage or sputtering. That layer's height is the one above which the slab at rest has about one such atom per 30 Å²."}], "members": [{"member": "Mo(110), with half a layer of O in threefold hollows (2×1)", "note": "Its highest Mo, which is bonded to 10 Mo and 2 O, lies 0.0 Å above that layer, and its highest atom of any kind 1.1 Å.", "r²SCAN": -1.12}, {"member": "bare Mo(110)", "note": "Its highest Mo, which is bonded to 10 Mo, lies 0.0 Å above that layer, and its highest atom of any kind 0.0 Å.", "r²SCAN": -1.24}]}, {"quantity": "the greatest kinetic energy of any of the slab's atoms, in eV", "methods_and_checks": [{"for": ["Mo(110), with half a layer of O in threefold hollows (2×1)"], "about": "Each value is from one trajectory of a neutral atom into a slab at rest, by Born–Oppenheimer dynamics in VASP in the functional that is named. It hasn't been checked against measurements."}, {"for": ["bare Mo(110)"], "about": "Each value is from one trajectory of a neutral atom into a slab at rest, by Born–Oppenheimer dynamics in VASP in the functional that is named. In r²SCAN this method passed our check against measured scattering and trapping of noble gases on Pt and W, which doesn't test damage or sputtering."}], "members": [{"member": "Mo(110), with half a layer of O in threefold hollows (2×1)", "r²SCAN": 4.55}, {"member": "bare Mo(110)", "r²SCAN": 5.72}]}, {"quantity": "the potential energy at the step with the greatest force on the projectile, in eV", "methods_and_checks": ["Single points in VASP on structures from one r²SCAN trajectory for each member, counted from the slab at rest and the projectile far away. All the methods share those structures, and what an impact leaves is partly chance, so their agreement doesn't make a jump between members a trend. No such energy has been checked against a measurement."], "members": [{"member": "Mo(110), with half a layer of O in threefold hollows (2×1)", "r²SCAN": 9.95, "r²SCAN+rVV10": 9.72, "PBEsol": 9.12, "RPBE": 10.62}, {"member": "bare Mo(110)", "r²SCAN": 9.68, "r²SCAN+rVV10": 9.47, "PBEsol": 8.89, "RPBE": 10.3}], "agreement": {"margin": 0.2, "all methods": {"on_each_member's_sign": {"agree": 2, "disagree": 0}, "on_each_pair's_order": {"agree": 1, "disagree": 0}}, "r²SCAN+rVV10 against r²SCAN": {"on_each_member's_sign": {"agree": 2, "disagree": 0}, "on_each_pair's_order": {"agree": 1, "disagree": 0}, "mean_difference": -0.22, "mean_absolute_difference_as_percent_of_the_mean_size": 2.2, "mean_absolute_difference_in_changes_between_members_as_percent_of_their_mean_size": 7.4}, "PBEsol against r²SCAN": {"on_each_member's_sign": {"agree": 2, "disagree": 0}, "on_each_pair's_order": {"agree": 1, "disagree": 0}, "mean_difference": -0.81, "mean_absolute_difference_as_percent_of_the_mean_size": 8.3, "mean_absolute_difference_in_changes_between_members_as_percent_of_their_mean_size": 14.8}, "RPBE against r²SCAN": {"on_each_member's_sign": {"agree": 2, "disagree": 0}, "on_each_pair's_order": {"agree": 1, "disagree": 0}, "mean_difference": 0.645, "mean_absolute_difference_as_percent_of_the_mean_size": 6.6, "mean_absolute_difference_in_changes_between_members_as_percent_of_their_mean_size": 18.5}}}]}